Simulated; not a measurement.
{"formula": "Ca3P6O6N8", "space_group": "P-3", "property": "Bader charges", "method": {"name": "r²SCAN, with Bader's analysis of the density", "program": "our DFT code", "known_error": "In our tests on over 100 crystals, our DFT code's and VASP's mean charges of an element differed by 0.01 e in the median, and by about 0.3 e at most, in perchlorates, where our DFT code's match a calculation with all the electrons."}, "notes": ["Sites are numbered by element in the order of the structure's list, and are given only where an element's atoms differ by 0.05 e or more.", "A Bader charge is not an oxidation state: in a salt it's usually smaller, and in an alloy it also counts how the atoms share the space.", "Our own script averages the atoms' charges, and gives any maximum of the density on a bond between two like atoms of a non-metal or metalloid to those atoms.", "The remaining notes are on the crystal's structure and ground state.", "The gap in r²SCAN is typically 20 to 30% too narrow, by our tests."], "values": {"mean_charges_e": {"Ca": 1.69, "P": 3.71, "O": -1.58, "N": -2.23}, "charges_of_unlike_sites_e": {"N1": -2.27, "N2": -2.22}, "mean_basin_volumes_Å3": {"Ca": 13.0, "P": 3.1, "O": 14.9, "N": 14.6}}, "structure": {"cell": {"a": 7.224, "c": 5.834}, "sites": [["Ca", "1a", 0, 0, 0], ["Ca", "2d", "1/3", "2/3", 0.1184], ["P", "6g", 0.1779, 0.3966, 0.6172], ["O", "6g", 0.0748, 0.3605, 0.8532], ["N", "2d", "1/3", "2/3", 0.5878], ["N", "6g", 0.0334, 0.3338, 0.3896]], "relaxed_in": "r²SCAN", "starting_structure": "a guess, made by putting other elements into another crystal's structure, and relaxing or resizing it with learned potentials"}, "ground_state": {"method": "r²SCAN", "program": "our DFT code", "energy_above_hull_meV_per_atom": 4, "magnetic_order": "none"}, "run_times": {"this_property": ["Our DFT code, r²SCAN single point with Bader charges (23 atoms, 175 k-points): 21 s on 16 vCPUs (AMD EPYC)."]}}